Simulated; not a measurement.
{"material": "F-43m GaSb(100) on Pa-3 PtAs₂(100)", "family": "junctions of semiconductors and insulators", "design": {"substrate": "PtAs2", "film": "GaSb", "fit": 1}, "method": "One abrupt interface between two stoichiometric slabs in vacuum, at 0 K, with the film strained to the substrate. Indices are on the axes of each space group's standard setting. Each crystal was relaxed beforehand in r²SCAN+rVV10 in VASP. The learned potential PET-MAD ranked its faces and endings, and with D3 chose the arrangement, and but for magnetic metals and some other magnets set the film's thinning and inner displacements and each slab's far face, which DFT holds as they are. r²SCAN+rVV10 in our DFT code (PAW, 480 eV, dipole correction) relaxed up to 6 Å on each side of the interface, and the same atoms of each slab alone, for up to three pairs of endings. The values are those of the pair whose joined cell has the lowest energy in that DFT, once their unlike far faces are allowed for. The joined cells have the same atoms, and what one far face costs more than another is taken from single points of the same method, on slabs as wide as one repeat of the ending, which have those far faces, as the potential relaxed them, under the same top. Band edges are those of the unstrained bulk crystals in HSE06, plus any spin–orbit shift, lined up by the atoms' potentials in each slab's middle, and followed to the interface along any field there. The spin–orbit shifts of PtAs₂ and GaSb are from r²SCAN in VASP.", "check_against_measurements": {"summary": "The valence offsets were compared with published measurements on 103 pairs, whatever face was measured, and the conduction offsets on 40, many of them derived from measured gaps. They were 0.91 and 0.93 eV off (root mean square). Half of the valence offsets were within 0.38 eV, but 19 missed by over 1 eV, and the worst by 3.9 eV. Sorted afterwards, those with a face that is said to be made neutral by a partly filled plane, or with a warning of a field, did no better than predicting no change, and those with a gap of over 6 eV were about 1.2 eV off. The work and the dipole are unchecked. About a fifth of the library was added after this comparison: most of its magnets, ordered alloys and semimetals, every crystal of over 24 atoms, and those with Pr, Nd or a noble gas.", "properties": {"valence offset": {"bar": "missed, with a mean error in a change of 0.92 eV, against a bar of 0.35 and 1.76 for predicting no change", "least_change_taken_as_resolved": "0.95 eV"}, "conduction offset": {"bar": "missed, with a mean error in a change of 0.70 eV, against a bar of 0.35 and 1.42 for predicting no change", "least_change_taken_as_resolved": "0.95 eV"}}}, "known_limit": "Our DFT code often warns that a k-mesh, which is shifted off Γ, lacks the crystal's symmetry. For 107 bulk crystals with that warning, the HSE06 gaps were within 0.1 eV of VASP's. Its effect on the slabs is untested.", "warnings": ["Nothing tests how far the two crystals would react in time, or whether this interface could be grown. Other faces, endings or oxygen contents can give very different values."], "caution": "Some of these results are doubtful; see the notes after them.", "substrate": {"formula": "PtAs2", "space_group": "Pa-3", "lattice_lengths_A": [5.996, 5.996, 5.996], "face": "(100)", "cells_in_the_ending": 1, "outer_planes_before_relaxing": "As₂, Pt₂ at 0.7 Å, As₂ at 1.4 Å, As₂ at 3.0 Å", "on_the_relaxed_bare_face": "each element's outermost atom lies at a depth of 0.0 Å for As and 0.8 Å for Pt", "hse06_gap_eV": 0.64, "r2scan_rvv10_gap_without_spin_orbit_coupling_eV": 0.44, "spin_orbit_coupling_included": true, "bare_ionisation_energy_eV": 5.56, "bare_electron_affinity_eV": 4.92}, "film": {"formula": "GaSb", "space_group": "F-43m", "lattice_lengths_A": [6.11, 6.11, 6.11], "face": "(100)", "cells_in_the_ending": 2, "outer_planes_before_relaxing": "Ga, Sb₂ at 1.5 Å", "on_the_relaxed_bare_face": "each element's outermost atom lies at a depth of 0.0 Å for Ga and 0.1 Å for Sb", "note": "The lattice lengths are the unstrained crystal's, and the bare levels the strained film's.", "hse06_gap_eV": 0.61, "r2scan_rvv10_gap_without_spin_orbit_coupling_eV": 0.49, "spin_orbit_coupling_included": true, "bare_ionisation_energy_eV": null, "bare_electron_affinity_eV": null}, "fit": "2 cells of GaSb(100) on 1 of PtAs₂(100), with [001] along [010], in 35.9 Å² and 80 atoms; the film is strained by −1.9% and −1.9% in the plane and +2.0% along its normal", "values": {"valence_offset_eV": 0.09, "conduction_offset_eV": 0.06, "work_of_separation_J_per_m2": null, "shortest_distance_across_A": 2.55, "interface_dipole_eV": null, "alignment": "between types I and II, as the two conduction edges are nearly level"}, "standard_errors": {}, "definitions": {"valence_offset_eV": "The film's valence edge less the substrate's.", "conduction_offset_eV": "The film's conduction edge less the substrate's.", "work_of_separation_J_per_m2": "The energy to part the interface into two relaxed slabs, with the film still strained.", "shortest_distance_across_A": "The shortest distance between an atom of the substrate and one of the film.", "interface_dipole_eV": "How far joining raises the film's levels against the substrate's, from where a common vacuum level puts them."}, "search": ["PtAs₂ ends, before relaxing and in one cell of its face, in As₂, Pt₂ at 0.7 Å, As₂ at 1.4 Å, As₂ at 3.0 Å", "GaSb(100) is made neutral by a partly filled outer plane, and ends, before relaxing and in 2 cells of its face, in Ga, Sb₂ at 1.5 Å"], "other_endings": null, "bonding": "shortest distance across 2.55 Å (Ga–As, the film's atom first); contacts within 1.17 times their covalent radii and 0.7 Å of both atoms' shortest: Ga–As 5.6 per nm² at 2.55–2.80 Å, Sb–Pt 5.6 per nm² at 2.71–2.76 Å", "structure": {"cell_A": [[5.996, 0.0, 0.0], [0.0, 5.996, 0.0], [0.0, 0.0, 60.48]], "symbols": "As As Pt Pt As As As As Pt Pt As As As As Pt Pt As As As As Pt Pt As As As As Pt Pt As As As As Pt Pt As As As As Pt Pt As As As As Pt Pt As As Ga Sb Sb Ga Ga Sb Sb Ga Ga Sb Sb Ga Ga Sb Sb Ga Ga Sb Sb Ga Ga Sb Sb Ga Ga Sb Sb Ga Ga Sb Sb Ga", "substrate_atoms": 48, "positions_from_the_learned_potential_A": [[3.76, 3.82, 7.06], [5.23, 0.82, 7.06], [5.93, 3.02, 7.84], [3.06, 0.02, 7.84], [2.29, 2.33, 8.3], [0.7, 5.33, 8.3], [3.7, 5.29, 10.06], [5.29, 2.29, 10.05], [0.01, 5.99, 10.71], [2.99, 2.99, 10.7], [2.29, 0.71, 11.4], [0.71, 3.7, 11.39], [3.7, 3.7, 13.0], [5.3, 0.7, 13.0], [0.0, 3.0, 13.7], [3.0, 0.0, 13.7], [2.3, 2.3, 14.4], [0.7, 5.3, 14.4], [3.7, 5.3, 16.0], [5.3, 2.3, 16.0], [0.0, 0.0, 16.7], [3.0, 3.0, 16.7], [2.3, 0.7, 17.4], [0.7, 3.7, 17.4], [3.7, 3.7, 19.0], [5.3, 0.7, 19.0], [0.0, 3.0, 19.7], [3.0, 0.0, 19.7], [2.3, 2.3, 20.39], [0.7, 5.3, 20.39], [3.7, 5.3, 22.0], [5.3, 2.3, 22.0], [0.0, 0.0, 22.7], [3.0, 3.0, 22.7], [2.3, 0.7, 23.39], [0.7, 3.7, 23.39], [3.7, 3.7, 24.99], [5.3, 0.7, 25.0], [5.99, 3.0, 25.69], [3.0, 5.99, 25.69], [2.31, 2.31, 26.37], [0.69, 5.3, 26.37], [3.71, 5.25, 27.99], [5.29, 2.3, 28.0], [0.02, 5.99, 28.64], [2.98, 2.97, 28.68], [2.32, 0.66, 29.29], [0.69, 3.71, 29.38], [4.5, 1.93, 53.42], [0.25, 3.69, 53.29], [2.74, 0.18, 53.28], [4.49, 4.93, 51.65], [1.49, 1.93, 51.66], [5.98, 0.44, 50.05], [3.0, 3.42, 50.05], [4.49, 1.93, 48.5], [1.49, 4.93, 48.5], [5.99, 3.43, 46.95], [2.99, 0.43, 46.95], [4.49, 4.93, 45.39], [1.49, 1.93, 45.39], [5.99, 0.43, 43.83], [2.99, 3.43, 43.83], [4.49, 1.93, 42.27], [1.49, 4.93, 42.27], [5.99, 3.43, 40.72], [2.99, 0.43, 40.72], [4.49, 4.93, 39.16], [1.49, 1.93, 39.16], [5.99, 0.43, 37.6], [2.99, 3.43, 37.6], [4.49, 1.93, 36.04], [1.49, 4.93, 36.04], [0.04, 3.42, 34.49], [2.94, 0.43, 34.48], [4.58, 4.98, 32.97], [1.51, 1.96, 32.83], [5.53, 0.82, 31.34], [3.41, 3.18, 31.4], [1.73, 5.27, 31.33]], "relaxed_positions_A": [[3.76, 3.82, 7.06], [5.23, 0.82, 7.06], [5.93, 3.02, 7.84], [3.06, 0.02, 7.84], [2.29, 2.33, 8.3], [0.7, 5.33, 8.3], [3.7, 5.29, 10.06], [5.29, 2.29, 10.05], [0.01, 5.99, 10.71], [2.99, 2.99, 10.7], [2.29, 0.71, 11.4], [0.71, 3.7, 11.39], [3.7, 3.7, 13.0], [5.3, 0.7, 13.0], [0.0, 3.0, 13.7], [3.0, 0.0, 13.7], [2.3, 2.3, 14.4], [0.7, 5.3, 14.4], [3.7, 5.3, 16.0], [5.3, 2.3, 16.0], [0.0, 0.0, 16.7], [3.0, 3.0, 16.7], [2.3, 0.7, 17.4], [0.7, 3.7, 17.4], [3.7, 3.7, 19.0], [5.3, 0.7, 19.0], [0.0, 3.0, 19.7], [3.0, 0.0, 19.7], [2.3, 2.3, 20.39], [0.7, 5.3, 20.39], [3.7, 5.3, 22.0], [5.3, 2.3, 22.0], [0.0, 0.0, 22.7], [3.0, 3.0, 22.7], [2.3, 0.7, 23.39], [0.7, 3.7, 23.39], [3.69, 3.7, 25.0], [5.29, 0.7, 25.0], [5.98, 3.0, 25.69], [2.99, 5.99, 25.69], [2.29, 2.3, 26.38], [0.68, 5.3, 26.39], [3.69, 5.28, 28.0], [5.29, 2.32, 28.0], [-0.0, 6.0, 28.65], [2.96, 2.98, 28.67], [2.28, 0.7, 29.31], [0.66, 3.71, 29.45], [4.56, 1.88, 53.32], [0.32, 3.64, 53.19], [2.81, 0.13, 53.18], [4.56, 4.87, 51.56], [1.56, 1.88, 51.56], [6.05, 0.39, 49.96], [3.07, 3.37, 49.96], [4.55, 1.88, 48.41], [1.56, 4.87, 48.41], [6.05, 3.37, 46.85], [3.06, 0.38, 46.85], [4.55, 4.87, 45.29], [1.56, 1.88, 45.29], [6.05, 0.38, 43.74], [3.06, 3.37, 43.74], [4.55, 1.88, 42.18], [1.56, 4.87, 42.18], [6.05, 3.37, 40.62], [3.06, 0.38, 40.62], [4.55, 4.87, 39.06], [1.56, 1.88, 39.06], [6.05, 0.38, 37.51], [3.06, 3.37, 37.51], [4.55, 1.88, 35.95], [1.56, 4.87, 35.95], [0.13, 3.36, 34.4], [3.01, 0.37, 34.39], [4.66, 4.93, 32.89], [1.56, 1.91, 32.69], [5.46, 0.83, 31.24], [3.52, 3.1, 31.31], [1.84, 5.33, 31.41]], "largest_force_eV_per_A": 0.031}, "notes_on_the_results": {"warnings": ["Alone, the slab of PtAs₂ has states deep in its gap, as a face that isn't fully reconstructed does. Its bare levels, the dipole and the work may therefore be far from a real surface's, and so may the line-up where the crystals hardly bond.", "GaSb's bare levels, and so the dipole, are those of its partly filled plane, and may be far from a real surface's. So may the line-up, where the crystals hardly bond.", "The joined cell has next to no gap in r²SCAN, so the offsets depend on how the states there are filled.", "The joined cell has rearranged, moving an atom of Ga in GaSb by 1.8 Å, and another search could end elsewhere.", "Alone, the slab of GaSb has rearranged, moving an atom of Ga by 1.4 Å. Its bare levels are that slab's, and the work is measured against it.", "The comparison with measurements ranked the pairs of endings by their works of separation less the learned potential's costs of cutting their faces, and wasn't repeated with this ranking.", "The comparison with measurements had no search of the whole zone, and took every spin–orbit shift from r²SCAN, so it doesn't test how the edges of PtAs₂ are found here."], "why_null": "Values of other_endings, bare_ionisation_energy_eV, bare_electron_affinity_eV, work_of_separation_J_per_m2 and interface_dipole_eV that aren't known to be sound are left out."}, "run_times": ["structure search with the learned potential PET-MAD and D3 (80 atoms): 182 s on 16 vCPUs (AMD EPYC).", "r²SCAN+rVV10 potentials and edges of a bulk crystal in our DFT code, 2 runs (2 to 12 atoms): 4 to 6 s each on 16 vCPUs (AMD EPYC).", "HSE06 band edges of a bulk crystal in our DFT code, 2 runs (2 to 12 atoms): 8 to 10 s each on 16 vCPUs (AMD EPYC).", "r²SCAN+rVV10 relaxation of a slab in our DFT code, 5 runs (32 to 80 atoms): 86 to 471 s each on 16 vCPUs (Intel Xeon).", "r²SCAN+rVV10 single point of a slab in our DFT code, 5 runs (32 to 80 atoms): 35 to 200 s each on 16 vCPUs (Intel Xeon).", "r²SCAN+rVV10 single points of two or three slabs that differ in their far faces, for the ranking, in our DFT code (32 to 36 atoms): 123 s on 16 vCPUs (Intel Xeon).", "HSE06 band edges of PtAs₂, at listed points and over the zone, in our DFT code (12 atoms): 17 s on 16 vCPUs (AMD EPYC).", "HSE06 band edges of GaSb, at listed points and over the zone, in our DFT code (2 atoms): 11 s on 16 vCPUs (AMD EPYC)."]}